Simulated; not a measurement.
{"material": "P4mm PbTiO₃(100) on I4mm Pb₂ZrTiO₆(110) [perovskite (100)]", "family": "junctions of semiconductors and insulators", "design": {"substrate": "Pb2ZrTiO6", "film": "PbTiO3", "fit": 1}, "method": "One abrupt interface between two stoichiometric slabs in vacuum, at 0 K, with the film strained to the substrate. Indices are on the axes of each space group's standard setting. Each crystal was relaxed beforehand in r²SCAN+rVV10 in VASP. The learned potential PET-MAD ranked its faces and endings, and with D3 chose the arrangement, and but for magnetic metals and some other magnets set the film's thinning and inner displacements and each slab's far face, which DFT holds as they are. r²SCAN+rVV10 in our DFT code (PAW, 480 eV, dipole correction) relaxed up to 6 Å on each side of the interface, and the same atoms of each slab alone, for up to three pairs of endings. The values are those of the pair with the highest work of separation less the cost of its two cuts, which is the potential's less what the bare slabs gain in DFT. Band edges are those of the unstrained bulk crystals in HSE06, plus any spin–orbit shift, lined up by the atoms' potentials in each slab's middle, and followed to the interface along any field there. The spin–orbit shifts of Pb₂ZrTiO₆ and PbTiO₃ are HSE06's own, on that build. They're how far the whole zone's edges move, against the mean potential, when the coupling is turned on.", "check_against_measurements": {"summary": "The valence offsets were compared with published measurements on 103 pairs, whatever face was measured, and the conduction offsets on 40, many of them derived from measured gaps. They were 0.91 and 0.93 eV off (root mean square). Half of the valence offsets were within 0.38 eV, but 19 missed by over 1 eV, and the worst by 3.9 eV. Sorted afterwards, those with a face that is said to be made neutral by a partly filled plane, or with a warning of a field, did no better than predicting no change, and those with a gap of over 6 eV were about 1.2 eV off. The work and the dipole are unchecked. About a fifth of the library was added after this comparison: most of its magnets, ordered alloys and semimetals, every crystal of over 24 atoms, and those with Pr, Nd or a noble gas.", "properties": {"valence offset": {"bar": "missed, with a mean error in a change of 0.92 eV, against a bar of 0.35 and 1.76 for predicting no change", "least_change_taken_as_resolved": "0.95 eV"}, "conduction offset": {"bar": "missed, with a mean error in a change of 0.70 eV, against a bar of 0.35 and 1.42 for predicting no change", "least_change_taken_as_resolved": "0.95 eV"}}}, "known_limit": "Our DFT code often warns that a k-mesh, which is shifted off Γ, lacks the crystal's symmetry. For 107 bulk crystals with that warning, the HSE06 gaps were within 0.1 eV of VASP's. Its effect on the slabs is untested.", "warnings": ["Pb₂ZrTiO₆ is a small ordered cell, which stands for a crystal whose mixed atoms are usually disordered. Its gap and band edges may differ from a random one's by a few tenths of an eV.", "Nothing tests how far the two crystals would react in time, or whether this interface could be grown. Other faces, endings or oxygen contents can give very different values."], "caution": "Some of these results are doubtful; see the notes after them.", "substrate": {"formula": "Pb2ZrTiO6", "space_group": "I4mm", "lattice_lengths_A": [5.683, 5.683, 8.287], "face": "(110)", "cells_in_the_ending": 1, "outer_planes_before_relaxing": "ZrTiO₄, Pb₂O₂ at 2.0 Å", "on_the_relaxed_bare_face": "each element's outermost atom lies at a depth of 0.0 Å for O, 0.1 Å for Zr, 0.2 Å for Ti and 1.7 Å for Pb", "hse06_gap_eV": 3.11, "r2scan_rvv10_gap_without_spin_orbit_coupling_eV": 2.58, "spin_orbit_coupling_included": true, "bare_ionisation_energy_eV": 5.82, "bare_electron_affinity_eV": 2.71}, "film": {"formula": "PbTiO3", "space_group": "P4mm", "lattice_lengths_A": [3.895, 3.895, 4.133], "face": "(100)", "cells_in_the_ending": 1, "outer_planes_before_relaxing": "TiO₂, PbO at 1.9 Å", "on_the_relaxed_bare_face": "each element's outermost atom lies at a depth of 0.0 Å for O, 0.2 Å for Ti and 1.8 Å for Pb", "note": "The lattice lengths are the unstrained crystal's, and the bare levels the strained film's.", "hse06_gap_eV": 2.84, "r2scan_rvv10_gap_without_spin_orbit_coupling_eV": 2.0, "spin_orbit_coupling_included": true, "bare_ionisation_energy_eV": 6.02, "bare_electron_affinity_eV": 3.18}, "fit": "2 cells of PbTiO₃(100) on 1 of Pb₂ZrTiO₆(110), with [011] along [1-11], in 33.3 Å² and 100 atoms; the film is strained by +3.2% and +0.3% in the plane and −1.1% along its normal", "values": {"valence_offset_eV": 0.1, "conduction_offset_eV": -0.17, "work_of_separation_J_per_m2": 2.43, "shortest_distance_across_A": 2.0, "interface_dipole_eV": 0.3, "alignment": "between types I and II, as the two valence edges are nearly level"}, "standard_errors": {}, "definitions": {"valence_offset_eV": "The film's valence edge less the substrate's.", "conduction_offset_eV": "The film's conduction edge less the substrate's.", "work_of_separation_J_per_m2": "The energy to part the interface into two relaxed slabs, with the film still strained.", "shortest_distance_across_A": "The shortest distance between an atom of the substrate and one of the film.", "interface_dipole_eV": "How far joining raises the film's levels against the substrate's, from where a common vacuum level puts them."}, "search": ["the learned potential PET-MAD, with D3's dispersion, relaxed 64 placings of 4 pairs of endings, and has a work of separation of 2.49 J/m² for this one", "Pb₂ZrTiO₆ ends, before relaxing and in one cell of its face, in ZrTiO₄, Pb₂O₂ at 2.0 Å", "PbTiO₃ ends, before relaxing and in one cell of its face, in TiO₂, PbO at 1.9 Å", "Pb₂ZrTiO₆'s indices are on its ordered cell's axes, and its (110) is the (100) face of its parent perovskite"], "other_endings": ["in the same DFT with Pb₂ZrTiO₆ ending in Pb₂O₂, ZrTiO₄ at 2.1 Å, which ranks 0.21 J/m² behind: valence offset +0.10 eV, conduction offset −0.17 eV, dipole +0.52 eV and work of separation 2.21 J/m², with a bare ionisation energy of 5.60 eV for Pb₂ZrTiO₆ and Ti–O nearest across (its joined cell's furthest atom, of Pb, moved 0.12 Å)", "in the same DFT with PbTiO₃ ending in PbO, TiO₂ at 1.9 Å, which ranks 0.35 J/m² behind: valence offset +0.28 eV, conduction offset +0.01 eV, dipole −0.28 eV and work of separation 2.08 J/m², with a bare ionisation energy of 5.26 eV for PbTiO₃ and O–Ti nearest across (its joined cell's furthest atom, of Pb, moved 0.10 Å)"], "bonding": "shortest distance across 2.00 Å (Ti–O, the film's atom first); contacts within 1.17 times their covalent radii and 0.7 Å of both atoms' shortest: Ti–O 6.0 per nm² at 2.00–2.01 Å, O–Ti 3.0 per nm² at 2.05 Å, O–Zr 3.0 per nm² at 2.13 Å", "structure": {"cell_A": [[5.772, 0.0, 0.0], [-0.177, 5.769, 0.0], [0.0, 0.0, 51.2]], "symbols": "O Pb Pb O Zr Ti O O O O O Pb Pb O Zr Ti O O O O O Pb Pb O Zr Ti O O O O O Pb Pb O Zr Ti O O O O O Pb Pb O Zr Ti O O O O Pb O Ti O O Pb O Ti O O Pb O Ti O O Pb O Ti O O Pb O Ti O O Pb O Ti O O Pb O Ti O O Pb O Ti O O Pb O Ti O O Pb O Ti O O", "substrate_atoms": 50, "positions_from_the_learned_potential_A": [[4.8, 1.56, 6.87], [4.1, 3.86, 6.97], [1.29, 1.42, 6.9], [1.71, 3.7, 7.0], [4.5, 1.13, 8.87], [1.47, 4.09, 8.82], [3.43, 2.86, 8.92], [-0.03, 5.16, 8.76], [2.82, 5.53, 8.79], [0.63, 2.26, 8.97], [1.75, 3.92, 10.83], [1.43, 1.33, 10.98], [4.19, 4.09, 10.93], [4.72, 1.11, 10.96], [1.51, 4.14, 12.91], [4.49, 1.24, 12.91], [0.11, 5.5, 12.91], [3.18, 2.52, 12.91], [0.28, 2.45, 12.91], [3.16, 5.42, 12.91], [4.69, 1.05, 14.86], [4.25, 4.28, 14.92], [1.45, 1.39, 14.92], [1.72, 3.93, 14.98], [4.48, 1.25, 16.93], [1.52, 4.12, 16.93], [3.08, 2.61, 16.93], [0.2, 5.4, 16.93], [3.07, 5.33, 16.93], [0.36, 2.53, 16.93], [1.72, 3.93, 18.88], [1.45, 1.39, 18.94], [4.25, 4.28, 18.94], [4.69, 1.05, 19.0], [1.56, 4.14, 20.95], [4.52, 1.28, 20.94], [0.05, 5.41, 20.98], [3.17, 2.51, 20.98], [0.27, 2.43, 20.9], [3.13, 5.44, 20.91], [4.59, 1.01, 22.91], [4.57, 4.4, 22.89], [1.74, 1.49, 23.05], [1.53, 3.89, 23.02], [4.49, 1.33, 24.95], [1.52, 4.21, 24.94], [3.05, 2.6, 24.72], [0.23, 5.41, 24.77], [3.08, 5.37, 25.18], [0.37, 2.56, 25.19], [0.86, 5.05, 44.28], [3.12, 5.36, 44.33], [3.45, 5.17, 42.51], [4.63, 3.83, 42.49], [4.72, 1.02, 42.48], [0.72, 5.1, 40.5], [3.11, 5.33, 40.53], [3.47, 5.19, 38.62], [4.63, 3.86, 38.62], [4.74, 0.99, 38.62], [0.72, 5.08, 36.7], [3.12, 5.34, 36.7], [3.47, 5.19, 34.77], [4.63, 3.86, 34.77], [4.74, 0.99, 34.77], [0.72, 5.08, 32.84], [3.12, 5.34, 32.84], [3.47, 5.18, 30.93], [4.66, 3.87, 30.94], [4.76, 0.98, 30.92], [0.67, 5.14, 28.97], [3.12, 5.29, 29.01], [3.45, 5.08, 27.14], [4.64, 3.84, 27.23], [4.79, 0.97, 27.02], [3.83, 2.16, 44.28], [0.32, 2.47, 44.33], [0.65, 2.29, 42.51], [1.83, 0.94, 42.49], [1.75, 3.9, 42.48], [3.7, 2.21, 40.5], [0.32, 2.45, 40.53], [0.67, 2.3, 38.62], [1.84, 0.98, 38.62], [1.76, 3.88, 38.62], [3.69, 2.2, 36.7], [0.33, 2.45, 36.7], [0.67, 2.3, 34.77], [1.84, 0.98, 34.77], [1.76, 3.88, 34.77], [3.69, 2.2, 32.84], [0.33, 2.45, 32.84], [0.67, 2.31, 30.93], [1.86, 0.99, 30.92], [1.77, 3.87, 30.95], [3.66, 2.22, 28.97], [0.36, 2.47, 29.01], [0.7, 2.26, 27.15], [1.91, 1.04, 27.26], [1.77, 3.92, 26.96]], "relaxed_positions_A": [[4.8, 1.56, 6.87], [4.1, 3.86, 6.97], [1.29, 1.42, 6.9], [1.71, 3.7, 7.0], [4.5, 1.13, 8.87], [1.47, 4.09, 8.82], [3.43, 2.86, 8.92], [-0.03, 5.16, 8.76], [2.82, 5.53, 8.79], [0.63, 2.26, 8.97], [1.75, 3.92, 10.83], [1.43, 1.33, 10.98], [4.19, 4.09, 10.93], [4.72, 1.11, 10.96], [1.51, 4.14, 12.91], [4.49, 1.24, 12.91], [0.11, 5.5, 12.91], [3.18, 2.52, 12.91], [0.28, 2.45, 12.91], [3.16, 5.42, 12.91], [4.69, 1.05, 14.86], [4.25, 4.28, 14.92], [1.45, 1.39, 14.92], [1.72, 3.93, 14.98], [4.48, 1.25, 16.93], [1.52, 4.12, 16.93], [3.08, 2.61, 16.93], [0.2, 5.4, 16.93], [3.07, 5.33, 16.93], [0.36, 2.53, 16.93], [1.72, 3.93, 18.88], [1.45, 1.39, 18.94], [4.25, 4.28, 18.94], [4.69, 1.05, 19.0], [1.56, 4.15, 20.94], [4.53, 1.26, 20.94], [0.05, 5.43, 20.98], [3.15, 2.5, 20.98], [0.26, 2.44, 20.9], [3.13, 5.44, 20.91], [4.58, 1.01, 22.91], [4.59, 4.39, 22.93], [1.76, 1.49, 23.01], [1.52, 3.89, 23.02], [4.49, 1.33, 24.95], [1.53, 4.19, 24.94], [3.06, 2.61, 24.71], [0.22, 5.4, 24.77], [3.08, 5.37, 25.18], [0.37, 2.56, 25.2], [0.86, 5.05, 44.3], [3.12, 5.36, 44.34], [3.45, 5.17, 42.52], [4.63, 3.82, 42.51], [4.72, 1.01, 42.49], [0.73, 5.1, 40.51], [3.12, 5.33, 40.54], [3.47, 5.18, 38.63], [4.63, 3.86, 38.64], [4.74, 0.99, 38.64], [0.72, 5.08, 36.71], [3.12, 5.33, 36.71], [3.47, 5.18, 34.78], [4.63, 3.86, 34.79], [4.74, 0.99, 34.78], [0.72, 5.08, 32.86], [3.12, 5.33, 32.86], [3.46, 5.18, 30.95], [4.67, 3.87, 30.94], [4.76, 0.97, 30.92], [0.66, 5.14, 28.99], [3.12, 5.29, 29.02], [3.44, 5.08, 27.14], [4.64, 3.85, 27.24], [4.79, 0.97, 27.03], [3.83, 2.16, 44.3], [0.32, 2.47, 44.34], [0.65, 2.28, 42.52], [1.83, 0.94, 42.51], [1.75, 3.9, 42.49], [3.7, 2.21, 40.51], [0.32, 2.45, 40.54], [0.67, 2.3, 38.63], [1.84, 0.98, 38.64], [1.76, 3.87, 38.64], [3.69, 2.19, 36.71], [0.33, 2.45, 36.71], [0.67, 2.3, 34.78], [1.84, 0.98, 34.79], [1.76, 3.87, 34.78], [3.69, 2.19, 32.86], [0.33, 2.45, 32.86], [0.67, 2.31, 30.95], [1.86, 0.99, 30.93], [1.78, 3.87, 30.95], [3.65, 2.21, 28.99], [0.36, 2.47, 29.02], [0.69, 2.26, 27.15], [1.91, 1.04, 27.26], [1.77, 3.92, 26.96]], "largest_force_eV_per_A": 0.048}, "notes_on_the_results": {"warnings": ["The comparison with measurements had no search of the whole zone, and took every spin–orbit shift from r²SCAN, so it doesn't test how the edges of Pb₂ZrTiO₆ and PbTiO₃ are found here."]}, "run_times": ["structure search with the learned potential PET-MAD and D3 (100 atoms): 250 s on 16 vCPUs (AMD EPYC).", "r²SCAN+rVV10 potentials and edges of a bulk crystal in our DFT code, 2 runs (5 to 10 atoms): 4 to 7 s each on 16 vCPUs (AMD EPYC).", "HSE06 band edges of a bulk crystal in our DFT code, 2 runs (5 to 10 atoms): 10 to 39 s each on 16 vCPUs (AMD EPYC, Intel Xeon).", "r²SCAN+rVV10 relaxation of a slab in our DFT code, 7 runs (50 to 100 atoms): 52 to 337 s each on 16 vCPUs (AMD EPYC, Intel Xeon).", "r²SCAN+rVV10 single point of a slab in our DFT code, 7 runs (50 to 100 atoms): 16 to 188 s each on 16 vCPUs (AMD EPYC, Intel Xeon).", "HSE06 band edges of Pb₂ZrTiO₆, at listed points and over the zone, in our DFT code (10 atoms): 21 s on 16 vCPUs (AMD EPYC).", "HSE06 band edges of Pb₂ZrTiO₆ over the zone, without and with spin–orbit coupling, each started from r²SCAN, in our DFT code (10 atoms): 351 s on 16 vCPUs (Intel Xeon).", "HSE06 band edges of PbTiO₃, at listed points and over the zone, in our DFT code (5 atoms): 12 s on 16 vCPUs (AMD EPYC).", "HSE06 band edges of PbTiO₃ over the zone, without and with spin–orbit coupling, each started from r²SCAN, in our DFT code (5 atoms): 39 s on 16 vCPUs (Intel Xeon)."]}